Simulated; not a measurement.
{"series": "Vacancies, alone or with a guest, diffusing along the Σ5 (310)[001] symmetric tilt boundary of CoAl (CsCl type)", "what_changes": "the moving element", "about": "These values are gathered from the members' own records, and the series may have further members that aren't given here. A pair of members is compared in the methods that have both. The methods disagree on it if two put it in opposite orders, each by more than any stated margin, and it's otherwise too close to tell if one is within that margin. Signs are counted likewise. A percentage is null where the mean size is within the margin. Agreement between methods doesn't show that they're right.", "quantities": [{"quantity": "migration barrier in the easiest direction, in eV", "methods_and_checks": ["Each migration barrier counts from the lowest state in its own cell, so a boundary that binds the mover can have a higher one than the crystal and still carry more. A migration barrier leaves out the cost of forming the defect. Antisites weren't sought beside a guest, while one of the host's own defects stands for any small group that was found with that atom less or more. Too few measurements could be compared to pass or fail our migration barriers in conducting compounds. The mean error of r²SCAN was 1.56 eV for 3 loosely measured activation energies of guests in films of TiN (205% of their size, with all of ours too high). Such measurements disagree widely, and a film may have open gaps between its grains."]}, {"quantity": "segregation energy of the lowest state, in eV (negative where it's bound)"}, {"quantity": "migration barrier in the easiest direction less the perfect crystal's, in eV"}, {"quantity": "activation energy of that mover's dilute flux in the easiest direction less the perfect crystal's, in eV (with the segregation energy counted)"}]}